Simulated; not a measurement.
{"subject": "Diffusion of H along the Σ3 (112)[1-10] symmetric tilt boundary of W (bcc)", "series": ["Solutes and the host's own atoms diffusing along the Σ3 (112)[1-10] symmetric tilt boundary of W (bcc), in which the moving element changes", "Diffusion of H along grain boundaries of W (bcc), in which the boundary changes", "Diffusion of H along the Σ3 (112)[1-10] symmetric tilt boundary of metals, in which the host changes"], "method": "Plane-wave PAW r²SCAN, at a cutoff of 510 eV, with no spin–orbit coupling, zero-point energy, tunnelling or entropy. The periodic cell has 120 sites and one defect, 9.0 Å from its images. Its size is fixed, as are the atoms at its second boundary, 13.0 Å away. The perfect crystal's cell has 128 sites, and meshes that are about as dense. A learned potential proposed the defect's forms and the hops between them, some of several atoms at once, within about 4.5 Å of the boundary. An optimiser of ours then relaxed on r²SCAN's forces the forms that might be lowest, and the forms and saddles of the lowest routes, aiming at 0.03 eV/Å, on 6 k-points and with a Gaussian smearing of 0.25 eV. Those runs had no spin. Hops in which atoms pass from site to site in a ring round the cell were left out. Each relaxed hop was traced from end to end, in steps that move no atom by more than about 0.7 Å, so a short one may have no points but its ends and its top. No frequencies were calculated. Each energy is a single point on 30 k-points, with a search for lower electronic states, extrapolated from a smearing of 0.15 eV. There the program solves a few k-points and interpolates to the rest, and the search's trials take a coarser mesh. The other methods are such single points on r²SCAN's deciding structures, on 30 k-points, scaled to their own volume of W: PBEsol (480 eV, lengths × 0.9952) and RPBE (480 eV, lengths × 1.0091). Lengths, charges and moments are r²SCAN's. A route is a chain of hops that carries H on without end, at least partly along the named direction, and its migration barrier is its highest point over that defect's lowest form. Each activation energy counts from the lowest state in its own cell, so where the boundary binds the mover it can have a higher one than the crystal and still carry more. An activation energy adds the cost of forming that defect from the lowest state of H in the same cell, with the host's atoms taken from or given to the perfect crystal. H was made to travel only as an interstitial.", "known_errors": "In random cases without a gap, a second search, twice as hard and on another potential, changed the easiest direction's value by 0.03 eV on average (2% of the mean value), and by over 0.1 eV in 4 of 32, and the other direction's by 0.02 eV on average (1% of the mean value), and by over 0.1 eV in 3 of 32. In tests, mostly of metals' grain boundaries, a new search in a cell of about twice the area changed the easiest direction's value by 0.15 eV on average (8% of the mean value), and by over 0.1 eV in 7 of 12, and the other direction's by 0.13 eV on average (6% of the mean value), and by over 0.1 eV in 3 of 11. One ordered boundary or interface at 0 K isn't a real one, which is more disordered and has many routes.", "lab_check": "This sort missed its lab check, of activation energies in metals. Differences between guests in one metal were off by 0.41 eV, or 148% of their measured size. Differences between metals' self-diffusion were off by 0.50 eV, or 54% of their measured size. Most guests' measurements are of the triple product, which includes segregation, and were compared with the route's top over the guest in the perfect crystal. The median of three of our higher-energy boundaries stood for a polycrystal. Each was taken in its easiest direction, though a real polycrystal needs the harder ones too.", "clean_boundary": {"method": "r²SCAN", "crystal": "bcc", "sigma": 3, "disorientation_deg": 60.0, "energy_J_m2": 0.831, "excess_volume_A": 0.09, "work_of_separation_J_m2": 6.65, "roomiest_hole_radius_A": 1.97, "roomiest_hole_radius_in_the_bulk_A": 1.77, "repeat_in_coincidence_cells": 1, "found_by": "A search of 3,727 trials on interatomic potentials, ranked by the learned PET-MAD, varied the grains' slide, the boundary's number of atoms and its repeat, at the crystal's composition. r²SCAN relaxed the lowest candidates, and this is the lowest of those that ended soundly, or the simplest that ties with it."}, "in_the_perfect_crystal": [{"defect": "H on a site", "searched": {"PET-MAD": {"starts": 7, "forms": 2}, "r²SCAN": {"forms": 2}}, "forms": [{"form": "A", "H": {"neighbours_A": {"W": [1.87, 2.23, 2.26, 2.26, 2.28]}, "next_atom_beyond_those_A": 3.38, "Voronoi_volume_A3": 13.8, "from_the_nearest_W_site_A": 1.29, "Bader_charge_e": -0.4}, "over_the_lowest_form_eV": {"r²SCAN": 0.0}}], "lowest_form_over_the_lowest_state_of_H_here_eV": {"r²SCAN": 2.3, "PBEsol": 2.12, "RPBE": 2.0}}, {"defect": "H as an interstitial", "searched": {"PET-MAD": {"starts": 18, "forms": 1, "paths": 11}, "r²SCAN": {"forms": 1, "paths": 1}}, "forms": [{"form": "A", "H": {"neighbours_A": {"W": [1.83, 1.83, 1.84, 1.84]}, "next_atom_beyond_those_A": 2.86, "Voronoi_volume_A3": 8.8, "Bader_charge_e": -0.59}, "over_the_lowest_form_eV": {"r²SCAN": 0.0}}], "lowest_form_over_the_lowest_state_of_H_here_eV": {"r²SCAN": 0.0, "PBEsol": 0.0, "RPBE": 0.0}, "main_hops": [{"hop": 1, "between_forms": ["A", "A"], "atoms_that_move_A": [["H", 1.11]], "H_at_the_top": {"neighbours_A": {"W": [1.77, 1.77, 1.79]}, "next_atom_beyond_those_A": 2.31, "Voronoi_volume_A3": 8.9, "Bader_charge_e": -0.57}, "top_over_its_two_ends_eV": {"r²SCAN": [0.22, 0.22]}, "top_over_the_lowest_form_eV": {"r²SCAN": 0.22}}], "lowest_route_in_any_direction": {"hops_in_a_repeat": 4, "repeat_A": 3.17, "highest_hop": 1, "migration_barrier_eV": {"r²SCAN": 0.22, "PBEsol": 0.21, "RPBE": 0.2}}}], "at_the_boundary": [{"defect": "H on a site", "searched": {"PET-MAD": {"starts": 20, "forms": 10}, "r²SCAN": {"forms": 1}}, "forms": [{"form": "A", "H": {"height_A": 1.58, "neighbours_A": {"W": [1.9, 2.04, 2.1, 2.41, 2.53]}, "next_atom_beyond_those_A": 3.11, "Voronoi_volume_A3": 13.7, "from_the_nearest_W_site_A": 1.31, "Bader_charge_e": -0.42}, "over_the_lowest_form_eV": {"r²SCAN": 0.0}}], "lowest_form_over_the_lowest_state_of_H_here_eV": {"r²SCAN": 2.47, "PBEsol": 2.45, "RPBE": 2.24}}, {"defect": "H as an interstitial", "searched": {"PET-MAD": {"starts": 62, "forms": 12, "paths": 232}, "r²SCAN": {"forms": 5, "paths": 7, "further_tops_looked_at": 3}}, "forms": [{"form": "A", "H": {"height_A": 0.0, "neighbours_A": {"W": [1.96, 1.96, 2.03, 2.03, 2.05, 2.52]}, "next_atom_beyond_those_A": 3.12, "Voronoi_volume_A3": 9.1, "Bader_charge_e": -0.49}, "over_the_lowest_form_eV": {"r²SCAN": 0.0}}, {"form": "B", "H": {"height_A": 0.0, "neighbours_A": {"W": [1.84, 1.84, 1.85, 1.91]}, "next_atom_beyond_those_A": 2.94, "Voronoi_volume_A3": 9.4, "Bader_charge_e": -0.59}, "over_the_lowest_form_eV": {"r²SCAN": 0.24}}, {"form": "C", "H": {"height_A": 0.97, "neighbours_A": {"W": [1.84, 1.85, 1.85, 1.87]}, "next_atom_beyond_those_A": 2.85, "Voronoi_volume_A3": 9.1, "Bader_charge_e": -0.58}, "over_the_lowest_form_eV": {"r²SCAN": 0.36}}, {"form": "D", "H": {"height_A": 1.27, "neighbours_A": {"W": [1.82, 1.84, 1.86, 1.86]}, "next_atom_beyond_those_A": 2.88, "Voronoi_volume_A3": 9.2, "Bader_charge_e": -0.58}, "over_the_lowest_form_eV": {"r²SCAN": 0.36}}, {"form": "E", "H": {"height_A": 1.59, "neighbours_A": {"W": [1.83, 1.83, 1.86, 1.87]}, "next_atom_beyond_those_A": 2.84, "Voronoi_volume_A3": 8.9, "Bader_charge_e": -0.58}, "over_the_lowest_form_eV": {"r²SCAN": 0.41}}], "lowest_form_over_the_lowest_state_of_H_here_eV": {"r²SCAN": 0.0, "PBEsol": 0.0, "RPBE": 0.0}, "main_hops": [{"hop": 1, "between_forms": ["A", "B"], "atoms_that_move_A": [["H", 1.68]], "H_at_the_top": {"height_A": 0.0, "neighbours_A": {"W": [1.82, 1.82, 1.86]}, "next_atom_beyond_those_A": 2.3, "Voronoi_volume_A3": 9.4, "Bader_charge_e": -0.52}, "top_over_its_two_ends_eV": {"r²SCAN": [0.4, 0.16]}, "top_over_the_lowest_form_eV": {"r²SCAN": 0.4}}, {"hop": 2, "between_forms": ["A", "B"], "atoms_that_move_A": [["H", 1.34]], "H_at_the_top": {"height_A": 0.0, "neighbours_A": {"W": [1.82, 1.82, 1.85]}, "next_atom_beyond_those_A": 2.3, "Voronoi_volume_A3": 9.4, "Bader_charge_e": -0.52}, "top_over_its_two_ends_eV": {"r²SCAN": [0.41, 0.16]}, "top_over_the_lowest_form_eV": {"r²SCAN": 0.41}}, {"hop": 3, "between_forms": ["C", "C"], "atoms_that_move_A": [["H", 1.08]], "H_at_the_top": {"height_A": 1.01, "neighbours_A": {"W": [1.8, 1.81, 1.82]}, "next_atom_beyond_those_A": 2.3, "Voronoi_volume_A3": 9.1, "Bader_charge_e": -0.57}, "top_over_its_two_ends_eV": {"r²SCAN": [0.17, 0.17]}, "top_over_the_lowest_form_eV": {"r²SCAN": 0.53}}, {"hop": 4, "between_forms": ["B", "C"], "atoms_that_move_A": [["H", 1.16]], "H_at_the_top": {"height_A": 0.54, "neighbours_A": {"W": [1.79, 1.79, 1.8]}, "next_atom_beyond_those_A": 2.31, "Voronoi_volume_A3": 9.4, "Bader_charge_e": -0.57}, "top_over_its_two_ends_eV": {"r²SCAN": [0.29, 0.17]}, "top_over_the_lowest_form_eV": {"r²SCAN": 0.53}}, {"hop": 5, "between_forms": ["C", "E"], "atoms_that_move_A": [["H", 1.07]], "H_at_the_top": {"height_A": 1.3, "neighbours_A": {"W": [1.8, 1.81, 1.82]}, "next_atom_beyond_those_A": 2.27, "Voronoi_volume_A3": 9.0, "Bader_charge_e": -0.56}, "top_over_its_two_ends_eV": {"r²SCAN": [0.2, 0.15]}, "top_over_the_lowest_form_eV": {"r²SCAN": 0.56}}, {"hop": 6, "between_forms": ["C", "D"], "atoms_that_move_A": [["H", 1.15]], "H_at_the_top": {"height_A": 1.09, "neighbours_A": {"W": [1.78, 1.79, 1.81]}, "next_atom_beyond_those_A": 2.32, "Voronoi_volume_A3": 9.3, "Bader_charge_e": -0.56}, "top_over_its_two_ends_eV": {"r²SCAN": [0.22, 0.21]}, "top_over_the_lowest_form_eV": {"r²SCAN": 0.57}}, {"hop": 7, "between_forms": ["D", "E"], "atoms_that_move_A": [["H", 1.11]], "H_at_the_top": {"height_A": 1.47, "neighbours_A": {"W": [1.78, 1.78, 1.79]}, "next_atom_beyond_those_A": 2.3, "Voronoi_volume_A3": 9.2, "Bader_charge_e": -0.57}, "top_over_its_two_ends_eV": {"r²SCAN": [0.21, 0.16]}, "top_over_the_lowest_form_eV": {"r²SCAN": 0.58}}], "lowest_route_along_[1-10]": {"hops_in_a_repeat": 5, "repeat_A": {"[1-10]": 4.48, "[11-1]": 0.0}, "highest_hop": 4, "migration_barrier_eV": {"r²SCAN": 0.53, "PBEsol": 0.55, "RPBE": 0.49}}, "lowest_route_along_[11-1]": {"hops_in_a_repeat": 3, "repeat_A": {"[1-10]": 0.0, "[11-1]": 2.74}, "highest_hop": 7, "migration_barrier_eV": {"r²SCAN": 0.58, "PBEsol": 0.6, "RPBE": 0.54}}}], "result": {"in the perfect crystal": {"carried_in_r²SCAN_by": "H as an interstitial", "activation_energy_eV": {"r²SCAN": 0.22, "PBEsol": 0.21, "RPBE": 0.2}}, "along [1-10]": {"carried_in_r²SCAN_by": "H as an interstitial", "activation_energy_eV": {"r²SCAN": 0.53, "PBEsol": 0.55, "RPBE": 0.49}}, "along [11-1]": {"carried_in_r²SCAN_by": "H as an interstitial", "activation_energy_eV": {"r²SCAN": 0.58, "PBEsol": 0.6, "RPBE": 0.54}}, "segregation_energy_eV_negative_if_bound": {"r²SCAN": -0.65, "PBEsol": -0.67, "RPBE": -0.61}, "easiest_top_over_the_lowest_state_in_the_perfect_crystal_eV": {"r²SCAN": -0.11, "PBEsol": -0.12, "RPBE": -0.11}, "easiest_direction_less_the_perfect_crystal_eV": {"r²SCAN": 0.32, "PBEsol": 0.35, "RPBE": 0.29}, "agreement": "The methods agree on the sign. In r²SCAN, PBEsol and RPBE the activation energy is higher along the boundary. They span 0.06 eV, or 17% of the largest.", "with_the_segregation_energy_counted": {"about": "That difference plus the segregation energy is the change in the activation energy of the flux of H, while it's dilute and in equilibrium with the perfect crystal. A strongly bound one soon fills its sites, and then gains less.", "easiest_direction_less_the_perfect_crystal_eV": {"r²SCAN": -0.33, "PBEsol": -0.33, "RPBE": -0.31}, "agreement": "The methods agree on the sign. In r²SCAN, PBEsol and RPBE that flux has a lower activation energy along the boundary. They span 0.02 eV, or 6% of the largest."}, "log10_rates": {"about": "The common logarithm of (kT/h) exp(−E/kT), per second, with that activation energy as E. The prefactor is assumed, and entropies and correlation are left out, so it may be off by a few powers of ten.", "at_100_C": {"easiest direction": {"r²SCAN": 5.7, "PBEsol": 5.5, "RPBE": 6.3, "spread": 0.8}, "perfect crystal": {"r²SCAN": 9.9, "PBEsol": 10.1, "RPBE": 10.2, "spread": 0.3}}, "at_400_C": {"easiest direction": {"r²SCAN": 9.2, "PBEsol": 9.0, "RPBE": 9.5, "spread": 0.5}, "perfect crystal": {"r²SCAN": 11.5, "PBEsol": 11.6, "RPBE": 11.6, "spread": 0.1}}}}, "structures": {"of": "H as an interstitial, at the boundary, relaxed in r²SCAN", "cell_A": [[8.9633, 0.0, 0.0], [4.4816, 8.2333, 0.0], [0.0, 0.0, 26.0521]], "boundary_at_z_A": 13.03, "symbols": "W W W W W W W W W W W W W W W W W W W W W W W W W W W W W W W W W W W W W W W W W W W W W W W W W W W W W W W W W W W W W W W W W W W W W W W W W W W W W W W W W W W W W W W W W W W W W W W W W W W W W W W W W W W W W W W W W W W W W W W W H", "lowest_form_A": [[0.0, 0.48, 0.0], [2.24, 2.29, 1.37], [2.24, 2.29, 24.68], [4.48, 0.48, 0.0], [6.72, 2.29, 1.37], [6.72, 2.29, 24.68], [4.48, 3.22, 0.0], [6.72, 5.03, 1.37], [6.72, 5.03, 24.68], [4.48, 5.97, 0.0], [6.72, 7.78, 1.37], [6.72, 7.78, 24.68], [8.96, 3.22, 0.0], [11.2, 5.03, 1.37], [11.2, 5.03, 24.68], [8.96, 5.97, 0.0], [11.2, 7.78, 1.37], [11.2, 7.78, 24.68], [0.0, 1.38, 2.63], [2.24, 0.45, 3.93], [0.0, 2.28, 5.21], [2.24, 1.37, 6.51], [0.0, 0.46, 7.8], [2.24, 2.29, 9.09], [-0.0, 1.36, 10.39], [2.25, 0.49, 11.62], [0.0, 2.27, 13.02], [2.25, 0.49, 14.42], [0.0, 1.36, 15.66], [2.24, 2.3, 16.96], [0.0, 0.46, 18.25], [2.24, 1.37, 19.54], [-0.0, 2.28, 20.84], [2.24, 0.45, 22.12], [-0.0, 1.38, 23.42], [4.48, 1.38, 2.63], [6.72, 0.45, 3.93], [4.48, 2.28, 5.21], [6.72, 1.37, 6.51], [4.48, 0.46, 7.8], [6.72, 2.29, 9.09], [4.49, 1.36, 10.39], [6.72, 0.45, 11.66], [4.48, 2.26, 13.02], [6.72, 0.45, 14.4], [4.49, 1.37, 15.66], [6.72, 2.29, 16.96], [4.48, 0.46, 18.25], [6.72, 1.37, 19.54], [4.48, 2.28, 20.84], [6.72, 0.45, 22.12], [4.48, 1.38, 23.42], [4.48, 4.12, 2.63], [6.72, 3.19, 3.93], [4.48, 5.03, 5.21], [6.72, 4.11, 6.51], [4.48, 3.2, 7.8], [6.72, 5.03, 9.09], [4.48, 4.11, 10.39], [6.72, 3.19, 11.66], [4.47, 4.99, 13.03], [6.72, 3.19, 14.4], [4.48, 4.11, 15.66], [6.72, 5.03, 16.96], [4.48, 3.2, 18.25], [6.72, 4.12, 19.54], [4.48, 5.03, 20.84], [6.72, 3.2, 22.12], [4.48, 4.12, 23.42], [4.48, 6.87, 2.63], [6.72, 5.94, 3.93], [4.48, 7.77, 5.21], [6.72, 6.86, 6.51], [4.48, 5.95, 7.8], [6.72, 7.78, 9.09], [4.48, 6.85, 10.39], [6.73, 5.92, 11.63], [4.46, 7.74, 13.03], [6.73, 5.92, 14.42], [4.48, 6.85, 15.66], [6.72, 7.78, 16.96], [4.48, 5.95, 18.25], [6.72, 6.86, 19.54], [4.48, 7.77, 20.84], [6.72, 5.94, 22.12], [4.48, 6.87, 23.42], [8.96, 4.12, 2.63], [11.2, 3.19, 3.93], [8.96, 5.03, 5.21], [11.2, 4.12, 6.51], [8.96, 3.2, 7.8], [11.2, 5.04, 9.09], [8.96, 4.11, 10.39], [11.2, 3.2, 11.65], [8.97, 5.0, 13.03], [11.2, 3.21, 14.4], [8.96, 4.11, 15.66], [11.2, 5.04, 16.96], [8.96, 3.2, 18.25], [11.2, 4.12, 19.54], [8.96, 5.03, 20.84], [11.2, 3.2, 22.12], [8.96, 4.12, 23.42], [8.96, 6.87, 2.63], [11.2, 5.94, 3.93], [8.96, 7.77, 5.21], [11.2, 6.86, 6.51], [8.96, 5.95, 7.8], [11.2, 7.78, 9.09], [8.96, 6.85, 10.39], [11.2, 5.94, 11.65], [8.97, 7.75, 13.02], [11.2, 5.94, 14.4], [8.96, 6.86, 15.66], [11.2, 7.78, 16.96], [8.96, 5.95, 18.25], [11.2, 6.86, 19.54], [8.96, 7.77, 20.84], [11.2, 5.94, 22.12], [8.96, 6.87, 23.42], [2.0, -0.86, 13.02]], "top_of_the_easiest_route_A": [[0.0, 0.48, 0.0], [2.24, 2.29, 1.37], [2.24, 2.29, 24.68], [4.48, 0.48, 0.0], [6.72, 2.29, 1.37], [6.72, 2.29, 24.68], [4.48, 3.22, 0.0], [6.72, 5.03, 1.37], [6.72, 5.03, 24.68], [4.48, 5.97, 0.0], [6.72, 7.78, 1.37], [6.72, 7.78, 24.68], [8.96, 3.22, 0.0], [11.2, 5.03, 1.37], [11.2, 5.03, 24.68], [8.96, 5.97, 0.0], [11.2, 7.78, 1.37], [11.2, 7.78, 24.68], [0.0, 1.38, 2.63], [2.24, 0.45, 3.93], [0.0, 2.28, 5.21], [2.25, 1.37, 6.51], [0.01, 0.45, 7.81], [2.25, 2.29, 9.09], [0.01, 1.36, 10.38], [2.32, 0.42, 11.61], [-0.06, 2.35, 13.06], [2.24, 0.46, 14.4], [-0.01, 1.37, 15.67], [2.23, 2.3, 16.96], [-0.01, 0.46, 18.25], [2.24, 1.37, 19.54], [-0.01, 2.29, 20.84], [2.24, 0.45, 22.12], [-0.0, 1.38, 23.42], [4.48, 1.38, 2.63], [6.73, 0.45, 3.93], [4.49, 2.28, 5.21], [6.73, 1.37, 6.51], [4.49, 0.46, 7.8], [6.73, 2.29, 9.09], [4.5, 1.36, 10.38], [6.72, 0.46, 11.65], [4.47, 2.26, 13.03], [6.71, 0.46, 14.4], [4.47, 1.37, 15.66], [6.71, 2.3, 16.96], [4.47, 0.46, 18.25], [6.72, 1.37, 19.54], [4.48, 2.29, 20.84], [6.72, 0.45, 22.12], [4.48, 1.38, 23.42], [4.48, 4.12, 2.63], [6.73, 3.19, 3.93], [4.49, 5.03, 5.21], [6.73, 4.11, 6.51], [4.49, 3.2, 7.8], [6.73, 5.03, 9.09], [4.49, 4.11, 10.39], [6.72, 3.2, 11.65], [4.47, 4.99, 13.03], [6.71, 3.21, 14.4], [4.47, 4.11, 15.67], [6.72, 5.04, 16.96], [4.47, 3.21, 18.25], [6.72, 4.12, 19.54], [4.48, 5.03, 20.84], [6.72, 3.2, 22.12], [4.48, 4.12, 23.42], [4.48, 6.87, 2.63], [6.73, 5.94, 3.93], [4.49, 7.77, 5.21], [6.73, 6.86, 6.51], [4.49, 5.94, 7.8], [6.74, 7.77, 9.08], [4.49, 6.85, 10.39], [6.72, 5.94, 11.66], [4.43, 7.68, 13.05], [6.72, 5.95, 14.4], [4.47, 6.85, 15.66], [6.71, 7.79, 16.95], [4.47, 5.95, 18.25], [6.72, 6.86, 19.54], [4.48, 7.78, 20.84], [6.72, 5.94, 22.12], [4.48, 6.87, 23.42], [8.96, 4.12, 2.63], [11.21, 3.19, 3.93], [8.97, 5.02, 5.21], [11.21, 4.11, 6.51], [8.97, 3.2, 7.81], [11.21, 5.03, 9.09], [8.97, 4.11, 10.39], [11.21, 3.2, 11.65], [8.96, 5.03, 13.03], [11.19, 3.21, 14.4], [8.95, 4.12, 15.67], [11.2, 5.04, 16.96], [8.96, 3.21, 18.25], [11.2, 4.12, 19.54], [8.96, 5.03, 20.84], [11.2, 3.2, 22.12], [8.96, 4.12, 23.42], [8.96, 6.87, 2.63], [11.21, 5.94, 3.93], [8.97, 7.77, 5.21], [11.21, 6.86, 6.51], [8.97, 5.94, 7.8], [11.22, 7.78, 9.09], [8.98, 6.84, 10.38], [11.21, 5.94, 11.66], [8.98, 7.76, 13.03], [11.19, 5.94, 14.41], [8.95, 6.86, 15.66], [11.2, 7.78, 16.96], [8.96, 5.95, 18.25], [11.2, 6.86, 19.54], [8.96, 7.78, 20.84], [11.2, 5.94, 22.12], [8.96, 6.87, 23.42], [0.84, 0.9, 12.49]]}, "run_times": ["search for forms and paths on the learned potential PET-MAD, 10 runs (120 to 129 atoms): 2 to 263 s each on 8 vCPUs (AMD EPYC, Intel Xeon).", "search for forms and paths on the learned potential PET-MAD (121 atoms): 947 s on 16 vCPUs (Intel Xeon).", "force constants on the learned potential PET-MAD, from which DFT's optimiser starts, 7 runs (120 to 121 atoms): 39 to 98 s each on 8 vCPUs (AMD EPYC, Intel Xeon).", "r²SCAN relaxations of forms, paths and saddles in the DFT code, 9 runs (120 to 121 atoms): 14 to 64 s each on one H100.", "r²SCAN single point, with a search for lower electronic states, in the DFT code, 16 runs (120 to 129 atoms): 36 to 51 s each on one H100.", "PBEsol stresses of the perfect crystal, for its lattice, in the DFT code (1 atoms): 4 s on 16 vCPUs (AMD EPYC).", "PBEsol single point, with a search for lower electronic states, in the DFT code, 7 runs (120 to 121 atoms): 23 to 30 s each on one H100.", "RPBE stresses of the perfect crystal, for its lattice, in the DFT code (1 atoms): 5 s on 16 vCPUs (AMD EPYC).", "RPBE single point, with a search for lower electronic states, in the DFT code, 7 runs (120 to 121 atoms): 25 to 33 s each on one H100.", "r²SCAN single point, with a search for lower electronic states, in the DFT code, 2 runs (120 to 128 atoms): 710 to 1,065 s each on 16 vCPUs (Intel Xeon).", "r²SCAN relaxations of forms, paths and saddles in the DFT code, 3 runs (128 to 129 atoms): 517 to 1,057 s each on 8 vCPUs (AMD EPYC 9755).", "PBEsol single point, with a search for lower electronic states, in the DFT code, 4 runs (128 to 129 atoms): 151 to 413 s each on 16 vCPUs (Intel Xeon).", "RPBE single point, with a search for lower electronic states, in the DFT code, 4 runs (128 to 129 atoms): 161 to 369 s each on 16 vCPUs (AMD EPYC, Intel Xeon)."]}